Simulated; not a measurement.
{"material": "P-62m TaN(10-10) on R-3c Fe₂O₃(0001)", "family": "metals on semiconductors and insulators", "design": {"substrate": "Fe2O3", "film": "TaN", "fit": 1}, "method": "One abrupt interface between two stoichiometric slabs in vacuum, at 0 K, with the film strained to the substrate. Indices are on the axes of each space group's standard setting. Each crystal was relaxed beforehand in r²SCAN+rVV10 in VASP. The learned potential PET-MAD ranked its faces and endings, and with D3 chose the arrangement, and but for magnetic metals and some other magnets set the film's thinning and inner displacements and each slab's far face, which DFT holds as they are. r²SCAN+rVV10 in our DFT code (PAW, 480 eV, dipole correction) relaxed up to 6 Å on each side of the interface, and the same atoms of each slab alone, for up to three pairs of endings. The values are those of the pair with the highest work of separation less the cost of its two cuts, which is the potential's less what the bare slabs gain in DFT. Band edges are those of the unstrained bulk crystals in HSE06, plus any spin–orbit shift from r²SCAN in VASP, lined up by the atoms' potentials in each slab's middle, and followed to the interface along any field there.", "check_against_measurements": {"summary": "The barriers were compared with published measurements on 249 pairs, whatever face was measured and with a pair's two barriers related by its measured gap, and were 0.45 eV off for electrons and 0.53 for holes (root mean square), with the largest misses on wide gaps. Their differences between two substrates under one metal beat predicting none, though for electrons only narrowly without the gaps of over 5 eV, but those between two metals on one substrate didn't: they were 0.44 eV off against 0.38, though 70% of those measured at 0.2 eV or more had the right sign. The works were compared with those of 62 pairs, mostly from liquid drops on ceramics or glass and then raised by 28% (the median by which the solid metals' calculated surface energies exceed their liquids' measured surface tensions), and were 0.76 J/m² too high on average, most of all on nitrides, SiC and diamond, and their differences were worse than predicting none (1.04 against 0.54 J/m²). The dipole is unchecked. Where two metals' barriers were calculated to differ by 0.65 eV or more, the measured difference was typically a third of that, so a ranking of metals is the calculation's, and may not hold in real contacts. The 25 electron barriers that were calculated at 0.6 eV or less, with 1.5 eV or more for holes, were 0.5 eV too low on average. About a fifth of the library was added after this comparison: most of its magnets, ordered alloys and semimetals, every crystal of over 24 atoms, and those with Pr, Nd or a noble gas. Eleven electron barriers with those metals, seven of them Cr's, were then 0.77 eV off, or 0.43 without Cr on BN, which was 2.2 eV too low. Three more were stopped unfinished.", "properties": {"electron barrier": {"bar": "missed, with an error in a change of substrate of 0.63 eV, against a bar of 0.40 and 1.31 for predicting no change", "least_change_taken_as_resolved": "0.65 eV"}, "hole barrier": {"bar": "missed, with an error in a change of substrate of 0.80 eV, against a bar of 0.40 and 1.71 for predicting no change", "least_change_taken_as_resolved": "0.8 eV"}}, "failed": {"a barrier's change between two metals on one substrate": "an error of 0.44 eV, against a bar of 0.40 and 0.38 for predicting no change", "work of separation": "an error in a change of 1.04 J/m², against a bar of 0.45 and 0.54 for predicting no change"}}, "known_limit": "Against measurements of liquid metals on crystals with a gap, this method's works of separation did worse than predicting no change. They are those of ideal, clean faces, and can be many times the measured ones, above all on diamond, SiC and nitrides. Our DFT code often warns that a k-mesh, which is shifted off Γ, lacks the crystal's symmetry. For 107 bulk crystals with that warning, the HSE06 gaps were within 0.1 eV of VASP's. Its effect on the slabs is untested.", "warnings": ["HSE06 can miss a magnet's gap by over 1 eV. It makes those of iron(III)'s and chromium(III)'s oxides too wide, and those of manganese(II)'s compounds too narrow.", "Nothing tests how far the two crystals would react in time, or whether this interface could be grown. Other faces, endings or oxygen contents can give very different values."], "caution": "Some of these results are doubtful; see the notes after them.", "substrate": {"formula": "Fe2O3", "space_group": "R-3c", "lattice_lengths_A": [4.993, 4.993, 13.698], "face": "(0001)", "cells_in_the_ending": 1, "outer_planes_before_relaxing": "Fe, O₃ at 0.8 Å, Fe at 1.7 Å, Fe at 2.3 Å", "on_the_relaxed_bare_face": "each element's outermost atom lies at a depth of 0.0 Å for Fe and 0.3 Å for O", "space_group_note": "The group is that without the spins. The cell was relaxed in a magnetic order of lower symmetry.", "hse06_gap_eV": 3.44, "r2scan_rvv10_gap_without_spin_orbit_coupling_eV": 1.54, "spin_orbit_coupling_included": false, "bare_ionisation_energy_eV": 5.98, "bare_electron_affinity_eV": 2.53}, "film": {"formula": "TaN", "space_group": "P-62m", "lattice_lengths_A": [5.193, 5.193, 2.905], "face": "(10-10)", "cells_in_the_ending": 1, "outer_planes_before_relaxing": "TaN, TaN at 1.4 Å, TaN at 3.0 Å", "on_the_relaxed_bare_face": "each element's outermost atom lies at a depth of 0.0 Å for Ta and 0.2 Å for N", "note": "The lattice lengths are the unstrained crystal's, and the bare levels the strained film's.", "bare_work_function_eV": 4.66}, "fit": "3 cells of TaN(10-10) on 2 of Fe₂O₃(0001), with [1-210] along [1-210], in 43.2 Å² and 154 atoms; the film is strained by −0.8% and −3.9% in the plane and +2.2% along its normal", "values": {"electron_barrier_eV": 0.91, "hole_barrier_eV": 2.53, "work_of_separation_J_per_m2": 4.09, "shortest_distance_across_A": 1.96, "interface_dipole_eV": 1.22}, "standard_errors": {}, "definitions": {"electron_barrier_eV": "The substrate's conduction edge less the Fermi level.", "hole_barrier_eV": "The Fermi level less the substrate's valence edge.", "work_of_separation_J_per_m2": "The energy to part the interface into two relaxed slabs, with the film still strained.", "shortest_distance_across_A": "The shortest distance between an atom of the substrate and one of the film.", "interface_dipole_eV": "How far joining raises the film's levels against the substrate's, from where a common vacuum level puts them."}, "search": ["the learned potential PET-MAD, with D3's dispersion, relaxed 64 placings of 3 pairs of endings, and has a work of separation of 2.68 J/m² for this one", "Fe₂O₃ ends, before relaxing and in one cell of its face, in Fe, O₃ at 0.8 Å, Fe at 1.7 Å, Fe at 2.3 Å", "TaN ends, before relaxing and in one cell of its face, in TaN, TaN at 1.4 Å, TaN at 3.0 Å", "the potential has no spin, and was given Ga in place of Fe"], "other_endings": ["in the same DFT with TaN ending in TaN, TaN at 1.6 Å, TaN at 2.9 Å, which ranks 0.69 J/m² behind: electron barrier 1.04 eV, hole barrier 2.40 eV, dipole +0.24 eV and work of separation 3.48 J/m², with a bare work function of 3.82 eV for TaN and Ta–O nearest across (its joined cell's furthest atom, of Fe, moved 1.09 Å; less sure, for a field in a slab)", "in the same DFT with TaN ending in TaN, TaN at 1.8 Å, which ranks 1.10 J/m² behind: electron barrier 1.19 eV, hole barrier 2.25 eV, dipole +0.99 eV and work of separation 3.18 J/m², with a bare work function of 4.72 eV for TaN and Ta–O nearest across (its joined cell's furthest atom, of Fe, moved 0.99 Å)"], "bonding": "shortest distance across 1.96 Å (N–Fe, the film's atom first); contacts within 1.17 times their covalent radii and 0.7 Å of both atoms' shortest: N–Fe 6.9 per nm² at 1.96–2.25 Å, Ta–O 20.8 per nm² at 2.07–2.24 Å, Ta–Fe 6.9 per nm² at 2.51–2.75 Å", "magnetism": ["bulk Fe₂O₃ is antiferromagnetic, with 3.9 µB on Fe, which came lowest from 10 collinear starts in VASP's r²SCAN before it was relaxed, by 102 meV for each magnetic atom; longer and non-collinear orders weren't tried, and the real crystal's may differ", "in our DFT code's spheres, which differ from VASP's, its magnetic atoms nearest the interface have 2.7 to 3.3 µB on Fe, against 3.3 µB on Fe at the bare face; inside the slab they have 3.7 µB on Fe", "Fe₂O₃'s cells are counted as magnetic ones, and its slab's moments needn't cancel", "with spins started as in the bulk, the joined cell has −2.4 µB, and its parts 0.0"], "moments_of_the_structures_atoms_bohr_magnetons": [3.32, -0.02, -0.02, -0.02, -3.63, -3.76, 0.04, 0.04, 0.04, 3.68, 3.69, -0.0, -0.0, -0.0, -3.68, -3.69, 0.01, 0.01, 0.01, 3.69, 3.69, -0.01, -0.01, -0.01, -3.69, -3.69, 0.01, 0.01, 0.01, 3.69, 3.69, -0.01, -0.01, -0.01, -3.68, -3.69, -0.0, 0.03, 0.0, 3.6, 3.64, -0.06, -0.01, 0.02, -3.55, -3.31, 0.01, 0.02, -0.09, 2.73, 3.32, -0.02, -0.02, -0.02, -3.63, -3.76, 0.04, 0.04, 0.04, 3.68, 3.69, -0.0, -0.0, -0.0, -3.68, -3.69, 0.01, 0.01, 0.01, 3.69, 3.69, -0.01, -0.01, -0.01, -3.69, -3.69, 0.01, 0.01, 0.01, 3.69, 3.69, -0.01, -0.01, -0.01, -3.68, -3.69, 0.01, 0.0, 0.01, 3.61, 3.66, 0.0, -0.02, -0.02, -3.39, -3.38, 0.03, -0.02, 0.02, 3.32, -0.09, 0.02, -0.0, 0.01, 0.0, 0.0, 0.0, 0.0, 0.0, 0.0, 0.0, -0.0, 0.0, 0.0, -0.02, 0.01, 0.08, -0.02, -0.09, 0.02, -0.01, 0.01, 0.0, 0.0, 0.0, -0.0, 0.0, 0.0, -0.0, -0.0, 0.0, -0.0, -0.04, -0.0, 0.02, -0.08, -0.09, 0.02, -0.0, 0.01, 0.0, 0.0, 0.0, -0.0, 0.0, 0.0, -0.0, -0.0, 0.0, -0.0, -0.03, -0.0, 0.02, -0.04], "structure": {"cell_A": [[4.993, 0.0, 0.0], [0.0, 8.647, 0.0], [0.0, 0.0, 48.0]], "symbols": "Fe O O O Fe Fe O O O Fe Fe O O O Fe Fe O O O Fe Fe O O O Fe Fe O O O Fe Fe O O O Fe Fe O O O Fe Fe O O O Fe Fe O O O Fe Fe O O O Fe Fe O O O Fe Fe O O O Fe Fe O O O Fe Fe O O O Fe Fe O O O Fe Fe O O O Fe Fe O O O Fe Fe O O O Fe Fe O O O Fe Ta N Ta N N Ta Ta N Ta N N Ta Ta N Ta N N Ta Ta N Ta N N Ta Ta N Ta N N Ta Ta N Ta N N Ta Ta N Ta N N Ta Ta N Ta N N Ta Ta N Ta N N Ta", "substrate_atoms": 100, "positions_from_the_learned_potential_A": [[0.0, 0.0, 6.5], [3.33, 2.76, 6.63], [0.94, 1.5, 6.63], [3.22, 0.06, 6.63], [0.0, 2.88, 7.51], [2.5, 1.44, 7.87], [4.22, 1.54, 8.86], [1.54, 2.88, 8.87], [4.22, 4.22, 8.87], [2.5, 4.32, 9.73], [4.99, 2.88, 10.27], [0.77, 1.33, 11.11], [3.46, 0.0, 11.11], [3.26, 3.0, 11.11], [2.5, 1.44, 11.95], [0.0, 0.0, 12.56], [1.73, 0.11, 13.39], [4.03, 1.44, 13.39], [1.73, 2.77, 13.39], [4.99, 2.88, 14.23], [2.5, 1.44, 14.84], [0.77, 4.21, 15.68], [3.46, 2.88, 15.68], [0.77, 1.55, 15.68], [2.5, 4.32, 16.51], [0.0, 2.88, 17.12], [1.73, 3.0, 17.96], [1.53, 0.0, 17.96], [4.23, 1.33, 17.96], [2.5, 1.44, 18.8], [0.0, 0.0, 19.41], [3.26, 2.77, 20.24], [0.96, 1.44, 20.24], [3.26, 0.11, 20.24], [4.99, 2.88, 21.08], [2.5, 1.44, 21.69], [4.23, 1.55, 22.53], [1.53, 2.88, 22.53], [4.23, 4.21, 22.53], [2.5, 4.33, 23.32], [0.01, 2.91, 23.92], [0.83, 1.36, 24.82], [3.46, 8.64, 24.71], [3.24, 3.04, 24.72], [2.57, 1.49, 25.56], [0.04, 0.04, 26.05], [1.53, 0.04, 27.28], [3.93, 1.31, 26.85], [1.92, 2.92, 27.28], [3.9, 2.85, 27.91], [2.5, 4.32, 6.5], [0.83, 7.08, 6.63], [3.44, 5.82, 6.63], [0.73, 4.39, 6.63], [2.5, 7.21, 7.51], [4.99, 5.76, 7.87], [1.72, 5.87, 8.86], [4.04, 7.2, 8.87], [1.73, 8.54, 8.87], [4.99, 8.65, 9.73], [2.5, 7.21, 10.27], [3.26, 5.65, 11.11], [0.96, 4.32, 11.11], [0.77, 7.32, 11.11], [4.99, 5.76, 11.95], [2.5, 4.32, 12.56], [4.23, 4.44, 13.39], [1.53, 5.76, 13.39], [4.23, 7.09, 13.39], [2.5, 7.21, 14.23], [0.0, 5.76, 14.84], [3.26, 8.53, 15.68], [0.96, 7.21, 15.68], [3.26, 5.88, 15.68], [4.99, 8.65, 16.51], [2.5, 7.21, 17.12], [4.23, 7.32, 17.96], [4.03, 4.32, 17.96], [1.73, 5.65, 17.96], [4.99, 5.76, 18.8], [2.5, 4.32, 19.41], [0.77, 7.09, 20.24], [3.46, 5.76, 20.24], [0.77, 4.44, 20.24], [2.5, 7.21, 21.08], [0.0, 5.76, 21.69], [1.73, 5.88, 22.53], [4.03, 7.21, 22.53], [1.73, 8.53, 22.53], [4.98, 8.63, 23.28], [2.48, 7.21, 23.88], [3.21, 5.69, 24.78], [0.96, 4.36, 24.82], [0.79, 7.32, 24.8], [4.92, 5.75, 25.69], [2.42, 4.37, 26.12], [4.12, 4.47, 26.93], [1.57, 5.77, 27.22], [4.4, 7.15, 26.96], [2.71, 7.25, 27.41], [1.08, 7.24, 41.5], [2.95, 7.24, 41.35], [3.56, 0.03, 39.96], [0.19, 7.24, 39.72], [2.66, 7.24, 38.64], [1.11, 0.03, 38.38], [3.57, 7.24, 36.85], [0.57, 7.24, 36.86], [1.09, 0.04, 35.33], [2.63, 7.23, 35.04], [0.14, 7.24, 34.05], [3.59, 0.03, 33.78], [1.06, 7.23, 32.23], [3.06, 7.24, 32.25], [3.6, 0.04, 30.74], [0.14, 7.23, 30.36], [2.66, 7.23, 29.38], [1.17, 0.08, 29.31], [1.08, 1.47, 41.5], [2.95, 1.47, 41.35], [3.56, 2.92, 39.96], [0.19, 1.47, 39.72], [2.66, 1.48, 38.64], [1.11, 2.92, 38.38], [3.57, 1.47, 36.85], [0.57, 1.48, 36.86], [1.09, 2.92, 35.33], [2.63, 1.47, 35.04], [0.13, 1.47, 34.07], [3.59, 2.91, 33.79], [1.07, 1.47, 32.27], [3.07, 1.48, 32.26], [3.62, 2.92, 30.72], [0.17, 1.47, 30.45], [2.68, 1.46, 29.5], [1.22, 2.91, 29.27], [1.08, 4.35, 41.5], [2.95, 4.36, 41.35], [3.56, 5.8, 39.96], [0.19, 4.36, 39.72], [2.66, 4.36, 38.64], [1.11, 5.8, 38.38], [3.57, 4.36, 36.85], [0.57, 4.36, 36.86], [1.09, 5.8, 35.33], [2.63, 4.35, 35.04], [0.14, 4.36, 34.06], [3.59, 5.8, 33.78], [1.07, 4.36, 32.26], [3.07, 4.34, 32.26], [3.59, 5.79, 30.74], [0.16, 4.36, 30.42], [2.67, 4.39, 29.48], [1.15, 5.75, 29.27]], "relaxed_positions_A": [[0.0, 0.0, 6.5], [3.33, 2.76, 6.63], [0.94, 1.5, 6.63], [3.22, 0.06, 6.63], [0.0, 2.88, 7.51], [2.5, 1.44, 7.87], [4.22, 1.54, 8.86], [1.54, 2.88, 8.87], [4.22, 4.22, 8.87], [2.5, 4.32, 9.73], [4.99, 2.88, 10.27], [0.77, 1.33, 11.11], [3.46, 0.0, 11.11], [3.26, 3.0, 11.11], [2.5, 1.44, 11.95], [0.0, 0.0, 12.56], [1.73, 0.11, 13.39], [4.03, 1.44, 13.39], [1.73, 2.77, 13.39], [4.99, 2.88, 14.23], [2.5, 1.44, 14.84], [0.77, 4.21, 15.68], [3.46, 2.88, 15.68], [0.77, 1.55, 15.68], [2.5, 4.32, 16.51], [0.0, 2.88, 17.12], [1.73, 3.0, 17.96], [1.53, 0.0, 17.96], [4.23, 1.33, 17.96], [2.5, 1.44, 18.8], [0.0, 0.0, 19.41], [3.26, 2.77, 20.24], [0.96, 1.44, 20.24], [3.26, 0.11, 20.24], [4.99, 2.88, 21.08], [2.5, 1.44, 21.69], [4.23, 1.55, 22.53], [1.53, 2.88, 22.53], [4.23, 4.21, 22.53], [2.46, 4.31, 23.3], [-0.08, 2.9, 23.96], [0.73, 1.38, 24.77], [3.39, 8.7, 25.0], [3.26, 3.0, 24.91], [2.3, 1.54, 25.73], [-0.03, 0.01, 26.14], [1.67, 0.18, 27.17], [4.51, 1.48, 27.81], [1.6, 2.93, 27.06], [3.14, 2.91, 28.15], [2.5, 4.32, 6.5], [0.83, 7.08, 6.63], [3.44, 5.82, 6.63], [0.73, 4.39, 6.63], [2.5, 7.21, 7.51], [4.99, 5.76, 7.87], [1.72, 5.87, 8.86], [4.04, 7.2, 8.87], [1.73, 8.54, 8.87], [4.99, 8.65, 9.73], [2.5, 7.21, 10.27], [3.26, 5.65, 11.11], [0.96, 4.32, 11.11], [0.77, 7.32, 11.11], [4.99, 5.76, 11.95], [2.5, 4.32, 12.56], [4.23, 4.44, 13.39], [1.53, 5.76, 13.39], [4.23, 7.09, 13.39], [2.5, 7.21, 14.23], [0.0, 5.76, 14.84], [3.26, 8.53, 15.68], [0.96, 7.21, 15.68], [3.26, 5.88, 15.68], [4.99, 8.65, 16.51], [2.5, 7.21, 17.12], [4.23, 7.32, 17.96], [4.03, 4.32, 17.96], [1.73, 5.65, 17.96], [4.99, 5.76, 18.8], [2.5, 4.32, 19.41], [0.77, 7.09, 20.24], [3.46, 5.76, 20.24], [0.77, 4.44, 20.24], [2.5, 7.21, 21.08], [0.0, 5.76, 21.69], [1.73, 5.88, 22.53], [4.03, 7.21, 22.53], [1.73, 8.53, 22.53], [5.02, 8.65, 23.35], [2.57, 7.25, 24.0], [3.32, 5.79, 25.05], [0.92, 4.36, 24.7], [0.8, 7.36, 24.79], [5.16, 5.83, 25.7], [2.32, 4.45, 26.07], [4.47, 4.42, 27.8], [1.52, 5.87, 27.2], [4.59, 7.36, 27.77], [2.71, 7.31, 27.6], [0.44, 7.32, 41.41], [2.32, 7.32, 41.26], [2.93, 0.12, 39.88], [-0.45, 7.32, 39.63], [2.03, 7.32, 38.55], [0.48, 0.12, 38.29], [2.93, 7.32, 36.76], [-0.06, 7.32, 36.77], [0.46, 0.12, 35.25], [2.0, 7.31, 34.95], [-0.49, 7.32, 33.97], [2.96, 0.11, 33.71], [0.43, 7.32, 32.14], [2.44, 7.32, 32.19], [2.95, 0.12, 30.69], [-0.51, 7.32, 30.33], [1.98, 7.31, 29.43], [0.49, 0.15, 29.07], [0.44, 1.55, 41.41], [2.32, 1.56, 41.26], [2.93, 3.0, 39.88], [-0.45, 1.55, 39.63], [2.03, 1.56, 38.55], [0.48, 3.0, 38.29], [2.93, 1.55, 36.76], [-0.06, 1.56, 36.77], [0.46, 3.0, 35.25], [2.0, 1.55, 34.95], [-0.5, 1.55, 33.98], [2.96, 2.99, 33.72], [0.45, 1.55, 32.17], [2.45, 1.54, 32.21], [2.96, 3.0, 30.72], [-0.47, 1.55, 30.37], [2.05, 1.58, 29.42], [0.52, 2.99, 28.97], [0.44, 4.44, 41.41], [2.32, 4.44, 41.26], [2.93, 5.88, 39.88], [-0.45, 4.44, 39.63], [2.03, 4.44, 38.55], [0.48, 5.88, 38.29], [2.93, 4.44, 36.76], [-0.06, 4.44, 36.77], [0.46, 5.88, 35.25], [2.0, 4.43, 34.95], [-0.5, 4.44, 33.98], [2.96, 5.88, 33.71], [0.44, 4.44, 32.16], [2.45, 4.45, 32.2], [2.94, 5.87, 30.67], [-0.49, 4.44, 30.36], [2.02, 4.4, 29.41], [0.45, 5.83, 29.03]], "largest_force_eV_per_A": 0.064}, "notes_on_the_results": {"warnings": ["The slab of Fe₂O₃ carries a field, by which its levels are put 0.30 eV lower at the interface than in its middle. The values are less sure for that.", "The joined cell has rearranged, moving an atom of Fe in Fe₂O₃ by 1.9 Å, and another search could end elsewhere.", "The crystals have begun to react or mix, and the values include that. These atoms have lost at least half of their shortest bonds to their own crystal, and are bonded to the other: 1 O of Fe₂O₃ (from Fe to Ta)."]}, "run_times": ["structure search with the learned potential PET-MAD and D3 (154 atoms): 382 s on 16 vCPUs (AMD EPYC).", "r²SCAN+rVV10 potentials and edges of a bulk crystal in our DFT code (10 atoms): 8 s on 16 vCPUs (AMD EPYC).", "HSE06 band edges of a bulk crystal in our DFT code (10 atoms): 16 s on 16 vCPUs (AMD EPYC).", "r²SCAN+rVV10 relaxation of a slab in our DFT code, 10 runs (54 to 154 atoms): 57 to 3,862 s each on 16 vCPUs (AMD EPYC).", "r²SCAN+rVV10 single point of a slab in our DFT code, 3 runs (154 atoms): 602 to 1,155 s each on 60 vCPUs (AMD EPYC, Intel Xeon).", "r²SCAN+rVV10 single point of a slab in our DFT code, 4 runs (54 to 100 atoms): 52 to 653 s each on 16 vCPUs (AMD EPYC, Intel Xeon)."]}